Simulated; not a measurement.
{"series": "Adsorption of RuCp2 on bare oxides, beyond DFT", "what_changes": "the oxide", "about": "These values are gathered from the members' own records, and the series may have further members that aren't given here. A pair of members is compared in the methods that have both. The methods disagree on it if two put it in opposite orders, each by more than any stated margin, and it's otherwise too close to tell if one is within that margin. Signs are counted likewise. A percentage is null where the mean size is within the margin. Agreement between methods doesn't show that they're right.", "quantities": [{"quantity": "adsorption energy, in eV", "methods_and_checks": ["Plane-wave PAW DFT, with one adsorbate in a periodic slab's cell. A learned potential proposed the poses, r²SCAN+rVV10 relaxed the best, and the other functionals took its lowest structure, which they relaxed again on metals and left as it was elsewhere, so another form may be lower in them. Each value is for the lowest structure found in which the adsorbate stays whole, counted from the clean slab and the free adsorbate, and is negative for binding. A member that reacted in every start, or in effect in its lowest structure, is missing. Reactions weren't searched for and no barrier was calculated, so a member with no remark on a lower product may be only metastable too. Members can also differ in their cell, as each one's coverage shows, and unlike surfaces in their slab's thickness and in how fully they're ended. The methods beyond DFT are single points on r²SCAN+rVV10's structures. The RPA takes the whole slab and PBEsol's orbitals, and rSE adds renormalised single excitations. A CCSD(T)-corrected value is RPA+rSE's on the slab, or failing that r²SCAN+rVV10's, plus CCSD(T)'s difference from it on a capped cluster."], "members": [{"member": "bare α-Al₂O₃(0001)", "note": "0.7 per nm²; Ru bonded to the surface's Al at 2.88 Å; in r²SCAN+rVV10 its class is unchecked against measurements; in RPA+rSE its class is unchecked against measurements", "RPA+rSE": -1.27, "RPA": -1.06, "r²SCAN+rVV10": -1.36, "rev-vdW-DF2": -1.19, "RPBE-D3": -1.41, "HSE06-D3": -1.55, "ωB97M-V": -1.44}, {"member": "bare α-quartz SiO₂(0001), closed by siloxane bridges", "note": "0.7 per nm²; no bond to the surface; in r²SCAN+rVV10 its class is unchecked against measurements; in CCSD(T) its class is unchecked against measurements; a value beyond DFT has a doubt", "CCSD(T)-corrected": -0.39, "RPA+rSE": -0.41, "RPA": -0.33, "r²SCAN+rVV10": -0.45, "rev-vdW-DF2": -0.4, "RPBE-D3": -0.49, "HSE06-D3": -0.57, "ωB97M-V": -0.52}, {"member": "bare anatase TiO₂(101)", "note": "0.9 per nm²; C partly bonded to the surface's Ti at 2.86 Å; in r²SCAN+rVV10 its class is unchecked against measurements; in RPA+rSE its class is unchecked against measurements", "RPA+rSE": -0.74, "RPA": -0.53, "r²SCAN+rVV10": -0.67, "rev-vdW-DF2": -0.53, "RPBE-D3": -0.63, "HSE06-D3": -0.79, "ωB97M-V": -0.7}, {"member": "bare monoclinic ZrO₂(-111)", "note": "0.8 per nm²; C partly bonded to the surface's Zr at 3.06 Å; in r²SCAN+rVV10 its class is unchecked against measurements; in RPA+rSE its class is unchecked against measurements", "RPA+rSE": -0.93, "RPA": -0.73, "r²SCAN+rVV10": -0.92, "rev-vdW-DF2": -0.72, "RPBE-D3": -0.76, "HSE06-D3": -1.04, "ωB97M-V": -1.0}, {"member": "bare monoclinic HfO₂(-111)", "note": "0.8 per nm²; C partly bonded to the surface's Hf at 3.06 Å; in r²SCAN+rVV10 its class is unchecked against measurements; in RPA+rSE its class is unchecked against measurements", "RPA+rSE": -0.94, "RPA": -0.73, "r²SCAN+rVV10": -0.94, "rev-vdW-DF2": -0.72, "RPBE-D3": -0.76, "HSE06-D3": -1.04, "ωB97M-V": -1.02}], "agreement": {"margin": 0.05, "all methods": {"on_each_member's_sign": {"agree": 5, "disagree": 0}, "on_each_pair's_order": {"agree": 9, "disagree": 0, "too_close_to_tell": 1}}, "RPA against RPA+rSE": {"on_each_member's_sign": {"agree": 5, "disagree": 0}, "on_each_pair's_order": {"agree": 9, "disagree": 0, "too_close_to_tell": 1}, "mean_difference": 0.182, "mean_absolute_difference_as_percent_of_the_mean_size": 21.2, "mean_absolute_difference_in_changes_between_members_as_percent_of_their_mean_size": 14.1}, "r²SCAN+rVV10 against RPA+rSE": {"on_each_member's_sign": {"agree": 5, "disagree": 0}, "on_each_pair's_order": {"agree": 9, "disagree": 0, "too_close_to_tell": 1}, "mean_difference": -0.01, "mean_absolute_difference_as_percent_of_the_mean_size": 4.9, "mean_absolute_difference_in_changes_between_members_as_percent_of_their_mean_size": 19.3}, "rev-vdW-DF2 against RPA+rSE": {"on_each_member's_sign": {"agree": 5, "disagree": 0}, "on_each_pair's_order": {"agree": 9, "disagree": 0, "too_close_to_tell": 1}, "mean_difference": 0.146, "mean_absolute_difference_as_percent_of_the_mean_size": 17.0, "mean_absolute_difference_in_changes_between_members_as_percent_of_their_mean_size": 28.6}, "RPBE-D3 against RPA+rSE": {"on_each_member's_sign": {"agree": 5, "disagree": 0}, "on_each_pair's_order": {"agree": 9, "disagree": 0, "too_close_to_tell": 1}, "mean_difference": 0.048, "mean_absolute_difference_as_percent_of_the_mean_size": 15.9, "mean_absolute_difference_in_changes_between_members_as_percent_of_their_mean_size": 46.4}, "HSE06-D3 against RPA+rSE": {"on_each_member's_sign": {"agree": 5, "disagree": 0}, "on_each_pair's_order": {"agree": 9, "disagree": 0, "too_close_to_tell": 1}, "mean_difference": -0.14, "mean_absolute_difference_as_percent_of_the_mean_size": 16.3, "mean_absolute_difference_in_changes_between_members_as_percent_of_their_mean_size": 27.1}, "ωB97M-V against RPA+rSE": {"on_each_member's_sign": {"agree": 5, "disagree": 0}, "on_each_pair's_order": {"agree": 9, "disagree": 0, "too_close_to_tell": 1}, "mean_difference": -0.078, "mean_absolute_difference_as_percent_of_the_mean_size": 11.0, "mean_absolute_difference_in_changes_between_members_as_percent_of_their_mean_size": 24.0}}}]}